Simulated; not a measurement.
{"material": "Pnma Ca₂Si(001) on I4/mmm Sr₃Ti₂O₇(001)", "family": "junctions of semiconductors and insulators", "design": {"substrate": "Sr3Ti2O7", "film": "Ca2Si", "fit": 1}, "method": "One abrupt interface between two stoichiometric slabs in vacuum, at 0 K, with the film strained to the substrate. Indices are on the axes of each space group's standard setting. Each crystal was relaxed beforehand in r²SCAN+rVV10 in VASP. The learned potential PET-MAD ranked its faces and endings, and with D3 chose the arrangement, and but for magnetic metals and some other magnets set the film's thinning and inner displacements and each slab's far face, which DFT holds as they are. r²SCAN+rVV10 in our DFT code (PAW, 480 eV, dipole correction) relaxed up to 6 Å on each side of the interface, and the same atoms of each slab alone, for up to three pairs of endings. The values are those of the pair with the highest work of separation less the cost of its two cuts, which is the potential's less what the bare slabs gain in DFT. Band edges are those of the unstrained bulk crystals in HSE06, plus any spin–orbit shift from r²SCAN in VASP, lined up by the atoms' potentials in each slab's middle, and followed to the interface along any field there.", "check_against_measurements": {"summary": "The valence offsets were compared with published measurements on 103 pairs, whatever face was measured, and the conduction offsets on 40, many of them derived from measured gaps. They were 0.91 and 0.93 eV off (root mean square). Half of the valence offsets were within 0.38 eV, but 19 missed by over 1 eV, and the worst by 3.9 eV. Sorted afterwards, those with a face that is said to be made neutral by a partly filled plane, or with a warning of a field, did no better than predicting no change, and those with a gap of over 6 eV were about 1.2 eV off. The work and the dipole are unchecked. About a fifth of the library was added after this comparison: most of its magnets, ordered alloys and semimetals, every crystal of over 24 atoms, and those with Pr, Nd or a noble gas.", "properties": {"valence offset": {"bar": "missed, with a mean error in a change of 0.92 eV, against a bar of 0.35 and 1.76 for predicting no change", "least_change_taken_as_resolved": "0.95 eV"}, "conduction offset": {"bar": "missed, with a mean error in a change of 0.70 eV, against a bar of 0.35 and 1.42 for predicting no change", "least_change_taken_as_resolved": "0.95 eV"}}}, "known_limit": "Our DFT code often warns that a k-mesh, which is shifted off Γ, lacks the crystal's symmetry. For 107 bulk crystals with that warning, the HSE06 gaps were within 0.1 eV of VASP's. Its effect on the slabs is untested.", "warnings": ["Nothing tests how far the two crystals would react in time, or whether this interface could be grown. Other faces, endings or oxygen contents can give very different values."], "caution": "Some of these results are doubtful; see the notes after them.", "substrate": {"formula": "Sr3Ti2O7", "space_group": "I4/mmm", "lattice_lengths_A": [3.896, 3.896, 20.329], "face": "(001)", "cells_in_the_ending": 1, "outer_planes_before_relaxing": "SrO, TiO₂ at 2.0 Å", "on_the_relaxed_bare_face": "each element's outermost atom lies at a depth of 0.0 Å for O, 0.2 Å for Sr and 1.9 Å for Ti", "hse06_gap_eV": 3.45, "r2scan_rvv10_gap_without_spin_orbit_coupling_eV": 2.35, "spin_orbit_coupling_included": true, "bare_ionisation_energy_eV": 4.76, "bare_electron_affinity_eV": 1.3}, "film": {"formula": "Ca2Si", "space_group": "Pnma", "lattice_lengths_A": [7.59, 4.809, 8.998], "face": "(001)", "cells_in_the_ending": 1, "outer_planes_before_relaxing": "Ca, CaSi at 0.8 Å, CaSi at 2.4 Å", "on_the_relaxed_bare_face": "each element's outermost atom lies at a depth of 0.0 Å for Ca and 0.6 Å for Si", "note": "The lattice lengths are the unstrained crystal's, and the bare levels the strained film's.", "hse06_gap_eV": 0.68, "r2scan_rvv10_gap_without_spin_orbit_coupling_eV": 0.5, "spin_orbit_coupling_included": false, "bare_ionisation_energy_eV": 2.74, "bare_electron_affinity_eV": 2.06}, "fit": "3 cells of Ca₂Si(001) on 7 of Sr₃Ti₂O₇(001), with [1-10] along [2-10], in 106.3 Å² and 258 atoms; the film is strained by +1.2% and −4.1% in the plane and +1.3% along its normal", "values": {"valence_offset_eV": 3.42, "conduction_offset_eV": 0.64, "work_of_separation_J_per_m2": 0.93, "shortest_distance_across_A": 2.23, "interface_dipole_eV": 1.4, "alignment": "staggered (type II), with the lower conduction edge in Sr₃Ti₂O₇ and the higher valence edge in Ca₂Si"}, "standard_errors": {"valence_offset_eV": 0.2, "conduction_offset_eV": 0.2, "interface_dipole_eV": 0.2}, "definitions": {"valence_offset_eV": "The film's valence edge less the substrate's.", "conduction_offset_eV": "The film's conduction edge less the substrate's.", "work_of_separation_J_per_m2": "The energy to part the interface into two relaxed slabs, with the film still strained.", "shortest_distance_across_A": "The shortest distance between an atom of the substrate and one of the film.", "interface_dipole_eV": "How far joining raises the film's levels against the substrate's, from where a common vacuum level puts them.", "standard_errors": "Rough allowances for tied endings, a field in a slab, charge in r²SCAN's bands or a semimetal's gap on the k-mesh. They aren't statistical, and leave out the method's own error."}, "search": ["the learned potential PET-MAD, with D3's dispersion, relaxed 32 placings, and has a work of separation of 1.00 J/m² for this one", "Sr₃Ti₂O₇ ends, before relaxing and in one cell of its face, in SrO, TiO₂ at 2.0 Å", "Ca₂Si ends, before relaxing and in one cell of its face, in Ca, CaSi at 0.8 Å, CaSi at 2.4 Å"], "other_endings": [], "bonding": "shortest distance across 2.23 Å (Ca–O, the film's atom first); contacts within 1.17 times their covalent radii and 0.7 Å of both atoms' shortest: Ca–O 5.6 per nm² at 2.23–2.49 Å, Si–Sr 3.8 per nm² at 3.18–3.56 Å", "structure": {"cell_A": [[3.896, 7.792, 0.0], [-11.688, 3.896, 0.0], [0.0, 0.0, 56.0]], "symbols": "O Sr Ti O O Sr O O O Ti Sr O O Sr Ti O O Sr O O O Ti Sr O O Sr Ti O O Sr O O O Ti Sr O O Sr Ti O O Sr O O O Ti Sr O O Sr Ti O O Sr O O O Ti Sr O O Sr Ti O O Sr O O O Ti Sr O O Sr Ti O O Sr O O O Ti Sr O O Sr Ti O O Sr O O O Ti Sr O O Sr Ti O O Sr O O O Ti Sr O O Sr Ti O O Sr O O O Ti Sr O O Sr Ti O O Sr O O O Ti Sr O O Sr Ti O O Sr O O O Ti Sr O O Sr Ti O O Sr O O O Ti Sr O O Sr Ti O O Sr O O O Ti Sr O Ca Si Ca Ca Si Ca Ca Si Ca Ca Si Ca Ca Si Ca Ca Si Ca Ca Si Ca Ca Si Ca Ca Si Ca Ca Si Ca Ca Si Ca Ca Si Ca Ca Si Ca Ca Si Ca Ca Si Ca Ca Si Ca Ca Si Ca Ca Si Ca Ca Si Ca Ca Si Ca Ca Si Ca Ca Si Ca Ca Si Ca Ca Si Ca Ca Si Ca Ca Si Ca Ca Si Ca Ca Si Ca Ca Si Ca Ca Si Ca", "substrate_atoms": 168, "positions_from_the_learned_potential_A": [[-3.9, 7.79, 7.41], [-5.84, 5.85, 7.61], [-7.79, 3.9, 9.32], [-3.9, 5.84, 9.36], [-5.85, 7.79, 9.36], [-5.84, 5.85, 11.34], [-7.79, 3.89, 11.33], [-7.79, 5.84, 13.27], [-5.84, 3.9, 13.27], [-7.79, 3.9, 13.3], [-5.84, 5.84, 15.06], [-7.79, 3.9, 15.25], [-5.84, 5.84, 17.54], [-7.79, 3.9, 17.73], [-5.84, 5.84, 19.5], [-5.84, 7.79, 19.52], [-3.9, 5.84, 19.52], [-7.8, 3.87, 21.44], [-5.79, 5.83, 21.5], [-5.86, 3.88, 23.42], [-7.79, 5.86, 23.38], [-5.84, 5.82, 23.43], [-7.89, 3.88, 25.15], [-5.96, 5.73, 25.4], [-7.8, 3.89, 7.41], [-5.84, 9.74, 7.61], [-7.79, 7.79, 9.32], [-3.9, 9.74, 9.36], [-9.74, 3.89, 9.36], [-5.84, 9.74, 11.34], [-7.79, 7.79, 11.33], [-7.79, 9.74, 13.27], [-5.84, 7.79, 13.27], [-7.79, 7.79, 13.3], [-5.84, 9.74, 15.06], [-7.79, 7.79, 15.25], [-5.84, 9.74, 17.54], [-7.79, 7.79, 17.73], [-5.84, 9.74, 19.5], [-9.74, 3.9, 19.52], [-3.9, 9.74, 19.52], [-7.78, 7.81, 21.43], [-5.84, 9.74, 21.45], [-5.81, 7.77, 23.46], [-7.8, 9.7, 23.37], [-5.85, 9.74, 23.45], [-7.7, 7.76, 25.14], [-5.89, 9.89, 25.25], [-0.0, 7.79, 7.41], [-1.94, 5.85, 7.61], [-3.89, 3.9, 9.32], [-0.0, 5.84, 9.36], [-1.95, 7.79, 9.36], [-1.94, 5.85, 11.34], [-3.9, 3.89, 11.33], [-3.9, 5.84, 13.27], [-1.95, 3.9, 13.27], [-3.9, 3.9, 13.3], [-1.95, 5.84, 15.06], [-3.9, 3.9, 15.25], [-1.95, 5.84, 17.54], [-3.9, 3.9, 17.73], [-1.95, 5.84, 19.5], [-1.95, 7.79, 19.52], [-0.0, 5.84, 19.52], [-3.89, 3.89, 21.45], [-1.96, 5.83, 21.53], [-1.93, 3.9, 23.53], [-3.87, 5.83, 23.57], [-1.93, 5.84, 23.48], [-3.93, 3.88, 25.18], [-1.65, 5.95, 25.48], [-3.9, 3.89, 7.41], [-5.84, 1.95, 7.61], [-3.89, 7.79, 9.32], [-3.9, 1.95, 9.36], [-5.85, 3.89, 9.36], [-5.84, 1.95, 11.34], [-3.9, 7.79, 11.33], [-3.9, 9.74, 13.27], [-1.95, 7.79, 13.27], [-3.9, 7.79, 13.3], [-1.95, 9.74, 15.06], [-3.9, 7.79, 15.25], [-1.95, 9.74, 17.54], [-3.9, 7.79, 17.73], [-1.95, 9.74, 19.5], [-5.84, 3.9, 19.52], [-3.9, 1.95, 19.52], [-3.9, 7.79, 21.46], [-1.97, 9.73, 21.5], [-1.96, 7.8, 23.46], [-3.89, 9.74, 23.42], [-1.98, 9.74, 23.42], [-3.93, 7.79, 25.26], [-2.07, 9.76, 25.59], [-7.8, 7.79, 7.41], [-9.73, 5.85, 7.61], [-11.68, 3.9, 9.32], [-7.79, 5.84, 9.36], [1.95, 3.89, 9.36], [-9.74, 5.85, 11.34], [3.89, 7.79, 11.33], [0.0, 1.95, 13.27], [-9.74, 3.9, 13.27], [0.0, 0.0, 13.3], [-9.74, 5.84, 15.06], [-11.69, 3.9, 15.25], [-9.74, 5.84, 17.54], [0.0, 0.0, 17.73], [-9.74, 5.84, 19.5], [1.95, 3.9, 19.52], [-7.79, 5.84, 19.52], [-7.79, 11.68, 21.45], [-9.79, 5.9, 21.51], [-9.75, 3.95, 23.37], [-0.0, 1.98, 23.59], [-9.73, 5.86, 23.41], [-11.63, 3.94, 25.22], [-9.59, 5.89, 25.55], [3.89, 7.79, 7.41], [1.96, 5.85, 7.61], [0.01, 3.9, 9.32], [-7.79, 9.74, 9.36], [1.95, 7.79, 9.36], [1.95, 5.85, 11.34], [-0.0, 3.89, 11.33], [0.0, 5.84, 13.27], [-9.74, 7.79, 13.27], [-0.0, 3.9, 13.3], [1.95, 5.84, 15.06], [0.0, 3.9, 15.25], [1.95, 5.84, 17.54], [-0.0, 3.9, 17.73], [1.95, 5.84, 19.5], [1.95, 7.79, 19.52], [-7.79, 9.74, 19.52], [-0.01, 3.91, 21.46], [1.95, 5.83, 21.49], [1.94, 3.9, 23.47], [0.04, 5.84, 23.4], [1.98, 5.82, 23.42], [0.04, 3.87, 25.25], [2.02, 5.79, 25.49], [-0.0, 3.89, 7.41], [-1.94, 1.95, 7.61], [0.01, 7.79, 9.32], [-0.0, 1.95, 9.36], [-1.95, 3.89, 9.36], [-1.94, 1.95, 11.34], [-0.0, 7.79, 11.33], [-3.9, 1.95, 13.27], [1.95, 7.79, 13.27], [-0.0, 7.79, 13.3], [-1.95, 1.95, 15.06], [0.0, 7.79, 15.25], [-1.95, 1.95, 17.54], [-0.0, 7.79, 17.73], [-1.95, 1.95, 19.5], [-1.95, 3.9, 19.52], [-0.0, 1.95, 19.52], [0.0, 7.79, 21.44], [-1.93, 1.97, 21.52], [1.98, 7.78, 23.44], [-3.93, 1.94, 23.4], [-1.96, 1.95, 23.47], [0.01, 7.76, 25.01], [-2.2, 1.88, 25.4], [1.48, 7.3, 48.59], [1.42, 4.5, 47.94], [-6.31, 10.79, 47.92], [-0.62, 6.01, 46.42], [-0.59, 0.59, 46.22], [-8.79, 9.28, 45.51], [-9.43, 3.44, 44.23], [0.1, 6.44, 43.58], [2.71, 8.0, 43.26], [2.0, 4.86, 41.92], [-7.08, 10.31, 41.6], [-1.42, 5.54, 40.96], [1.83, 7.49, 39.66], [1.37, 4.47, 39.02], [-6.44, 10.7, 38.7], [-0.54, 6.06, 37.36], [-0.55, 0.6, 37.04], [-8.81, 9.27, 36.41], [-9.46, 3.43, 35.1], [0.1, 6.44, 34.47], [2.71, 8.0, 34.14], [2.0, 4.86, 32.8], [-7.08, 10.31, 32.48], [-1.43, 5.57, 31.79], [1.8, 7.48, 30.59], [1.35, 4.5, 29.82], [-6.21, 10.74, 29.6], [-1.15, 6.02, 27.79], [-0.41, 0.68, 28.39], [2.79, 5.76, 27.64], [-5.01, 3.4, 48.59], [-1.18, 8.4, 47.94], [-1.11, 3.0, 47.92], [-3.22, 9.91, 46.42], [-3.19, 4.49, 46.22], [-3.59, 1.49, 45.51], [-0.34, 3.44, 44.23], [-6.4, 2.55, 43.58], [-3.79, 4.11, 43.26], [-0.6, 8.76, 41.92], [-1.88, 2.52, 41.6], [-4.01, 9.44, 40.96], [-4.66, 3.59, 39.66], [-1.23, 8.37, 39.02], [-1.24, 2.91, 38.7], [-3.14, 9.95, 37.36], [-3.15, 4.49, 37.04], [-3.62, 1.48, 36.41], [-0.37, 3.43, 35.1], [-6.4, 2.55, 34.47], [-3.79, 4.11, 34.14], [-0.6, 8.76, 32.8], [-1.88, 2.52, 32.48], [-4.04, 9.43, 31.81], [-4.7, 3.53, 30.65], [-1.16, 8.26, 29.87], [-1.12, 3.07, 29.73], [-2.72, 9.86, 27.94], [-3.35, 4.38, 28.28], [-2.92, 1.66, 27.55], [-7.61, 7.3, 48.59], [-7.67, 4.5, 47.94], [-3.71, 6.89, 47.92], [-9.71, 6.01, 46.42], [-5.78, 8.38, 46.22], [-6.19, 5.39, 45.51], [-2.94, 7.33, 44.23], [-8.99, 6.44, 43.58], [-6.38, 8.0, 43.26], [-7.09, 4.86, 41.92], [-4.48, 6.42, 41.6], [-10.51, 5.54, 40.96], [-7.26, 7.49, 39.66], [-7.72, 4.47, 39.02], [-3.84, 6.81, 38.7], [-9.63, 6.06, 37.36], [-5.74, 8.39, 37.04], [-6.21, 5.37, 36.41], [-2.97, 7.32, 35.1], [-8.99, 6.44, 34.47], [-6.38, 8.0, 34.14], [-7.09, 4.86, 32.8], [-4.48, 6.42, 32.48], [-10.53, 5.5, 31.72], [-7.32, 7.52, 30.46], [-7.62, 4.46, 29.78], [-3.82, 6.9, 29.71], [-9.64, 5.98, 27.9], [-5.7, 8.41, 28.11], [-5.9, 5.63, 27.62]], "relaxed_positions_A": [[-3.9, 7.79, 7.41], [-5.84, 5.85, 7.61], [-7.79, 3.9, 9.32], [-3.9, 5.84, 9.36], [-5.85, 7.79, 9.36], [-5.84, 5.85, 11.34], [-7.79, 3.89, 11.33], [-7.79, 5.84, 13.27], [-5.84, 3.9, 13.27], [-7.79, 3.9, 13.3], [-5.84, 5.84, 15.06], [-7.79, 3.9, 15.25], [-5.84, 5.84, 17.54], [-7.79, 3.9, 17.73], [-5.84, 5.84, 19.5], [-5.84, 7.79, 19.52], [-3.9, 5.84, 19.52], [-7.8, 3.88, 21.44], [-5.8, 5.83, 21.49], [-5.85, 3.88, 23.4], [-7.79, 5.85, 23.37], [-5.84, 5.82, 23.43], [-7.88, 3.87, 25.13], [-5.97, 5.72, 25.38], [-7.8, 3.89, 7.41], [-5.84, 9.74, 7.61], [-7.79, 7.79, 9.32], [-3.9, 9.74, 9.36], [-9.74, 3.89, 9.36], [-5.84, 9.74, 11.34], [-7.79, 7.79, 11.33], [-7.79, 9.74, 13.27], [-5.84, 7.79, 13.27], [-7.79, 7.79, 13.3], [-5.84, 9.74, 15.06], [-7.79, 7.79, 15.25], [-5.84, 9.74, 17.54], [-7.79, 7.79, 17.73], [-5.84, 9.74, 19.5], [-9.74, 3.9, 19.52], [-3.9, 9.74, 19.52], [-7.78, 7.81, 21.44], [-5.84, 9.75, 21.43], [-5.82, 7.77, 23.44], [-7.8, 9.71, 23.36], [-5.85, 9.74, 23.43], [-7.69, 7.77, 25.14], [-5.87, 9.89, 25.24], [-0.0, 7.79, 7.41], [-1.94, 5.85, 7.61], [-3.89, 3.9, 9.32], [-0.0, 5.84, 9.36], [-1.95, 7.79, 9.36], [-1.94, 5.85, 11.34], [-3.9, 3.89, 11.33], [-3.9, 5.84, 13.27], [-1.95, 3.9, 13.27], [-3.9, 3.9, 13.3], [-1.95, 5.84, 15.06], [-3.9, 3.9, 15.25], [-1.95, 5.84, 17.54], [-3.9, 3.9, 17.73], [-1.95, 5.84, 19.5], [-1.95, 7.79, 19.52], [0.0, 5.84, 19.52], [-3.89, 3.88, 21.46], [-1.96, 5.84, 21.52], [-1.94, 3.9, 23.51], [-3.88, 5.83, 23.56], [-1.93, 5.84, 23.49], [-3.92, 3.89, 25.19], [-1.67, 5.93, 25.47], [-3.9, 3.89, 7.41], [-5.84, 1.95, 7.61], [-3.89, 7.79, 9.32], [-3.9, 1.95, 9.36], [-5.85, 3.89, 9.36], [-5.84, 1.95, 11.34], [-3.9, 7.79, 11.33], [-3.9, 9.74, 13.27], [-1.95, 7.79, 13.27], [-3.9, 7.79, 13.3], [-1.95, 9.74, 15.06], [-3.9, 7.79, 15.25], [-1.95, 9.74, 17.54], [-3.9, 7.79, 17.73], [-1.95, 9.74, 19.5], [-5.84, 3.9, 19.52], [-3.9, 1.95, 19.52], [-3.89, 7.79, 21.47], [-1.96, 9.72, 21.48], [-1.97, 7.8, 23.46], [-3.89, 9.74, 23.38], [-1.97, 9.74, 23.43], [-3.95, 7.83, 25.27], [-2.07, 9.77, 25.54], [-7.8, 7.79, 7.41], [-9.73, 5.85, 7.61], [-11.68, 3.9, 9.32], [-7.79, 5.84, 9.36], [1.95, 3.89, 9.36], [-9.74, 5.85, 11.34], [3.89, 7.79, 11.33], [0.0, 1.95, 13.27], [-9.74, 3.9, 13.27], [0.0, 0.0, 13.3], [-9.74, 5.84, 15.06], [-11.69, 3.9, 15.25], [-9.74, 5.84, 17.54], [0.0, 0.0, 17.73], [-9.74, 5.84, 19.5], [1.95, 3.9, 19.52], [-7.79, 5.84, 19.52], [-7.79, 11.68, 21.46], [-9.79, 5.89, 21.49], [-9.75, 3.95, 23.36], [-0.01, 1.97, 23.56], [-9.72, 5.85, 23.43], [-11.62, 3.93, 25.25], [-9.61, 5.89, 25.52], [3.89, 7.79, 7.41], [1.96, 5.85, 7.61], [0.01, 3.9, 9.32], [-7.79, 9.74, 9.36], [1.95, 7.79, 9.36], [1.95, 5.85, 11.34], [-0.0, 3.89, 11.33], [0.0, 5.84, 13.27], [-9.74, 7.79, 13.27], [0.0, 3.9, 13.3], [1.95, 5.84, 15.06], [0.0, 3.9, 15.25], [1.95, 5.84, 17.54], [0.0, 3.9, 17.73], [1.95, 5.84, 19.5], [1.95, 7.79, 19.52], [-7.79, 9.74, 19.52], [0.0, 3.91, 21.47], [1.95, 5.83, 21.48], [1.94, 3.9, 23.46], [0.03, 5.84, 23.4], [1.98, 5.83, 23.44], [0.03, 3.86, 25.24], [2.04, 5.8, 25.48], [-0.0, 3.89, 7.41], [-1.94, 1.95, 7.61], [0.01, 7.79, 9.32], [-0.0, 1.95, 9.36], [-1.95, 3.89, 9.36], [-1.94, 1.95, 11.34], [-0.0, 7.79, 11.33], [-3.9, 1.95, 13.27], [1.95, 7.79, 13.27], [0.0, 7.79, 13.3], [-1.95, 1.95, 15.06], [0.0, 7.79, 15.25], [-1.95, 1.95, 17.54], [0.0, 7.79, 17.73], [-1.95, 1.95, 19.5], [-1.95, 3.9, 19.52], [0.0, 1.95, 19.52], [0.0, 7.79, 21.44], [-1.94, 1.96, 21.5], [1.97, 7.78, 23.43], [-3.93, 1.93, 23.4], [-1.95, 1.94, 23.47], [0.0, 7.76, 25.03], [-2.19, 1.88, 25.4], [1.48, 7.3, 48.64], [1.42, 4.5, 47.99], [-6.31, 10.79, 47.97], [-0.62, 6.01, 46.47], [-0.59, 0.59, 46.27], [-8.79, 9.28, 45.56], [-9.44, 3.44, 44.28], [0.09, 6.44, 43.63], [2.7, 8.0, 43.31], [2.0, 4.86, 41.97], [-7.08, 10.32, 41.65], [-1.42, 5.54, 41.01], [1.83, 7.49, 39.71], [1.36, 4.47, 39.07], [-6.44, 10.7, 38.75], [-0.54, 6.06, 37.41], [-0.55, 0.6, 37.09], [-8.81, 9.27, 36.46], [-9.47, 3.43, 35.15], [0.09, 6.44, 34.51], [2.7, 8.0, 34.19], [2.0, 4.86, 32.85], [-7.08, 10.32, 32.53], [-1.43, 5.58, 31.89], [1.84, 7.49, 30.65], [1.38, 4.48, 29.9], [-6.17, 10.74, 29.64], [-1.23, 5.99, 27.76], [-0.38, 0.65, 28.42], [2.78, 5.74, 27.68], [-5.02, 3.4, 48.64], [-1.18, 8.4, 47.99], [-1.12, 3.0, 47.97], [-3.22, 9.91, 46.47], [-3.19, 4.49, 46.27], [-3.6, 1.49, 45.56], [-0.35, 3.44, 44.28], [-6.4, 2.55, 43.63], [-3.79, 4.11, 43.31], [-0.6, 8.76, 41.97], [-1.89, 2.52, 41.65], [-4.02, 9.44, 41.01], [-4.66, 3.59, 39.71], [-1.23, 8.37, 39.07], [-1.25, 2.91, 38.75], [-3.14, 9.95, 37.41], [-3.15, 4.49, 37.09], [-3.62, 1.48, 36.46], [-0.38, 3.43, 35.15], [-6.4, 2.55, 34.51], [-3.79, 4.11, 34.19], [-0.6, 8.76, 32.85], [-1.89, 2.52, 32.53], [-4.05, 9.44, 31.94], [-4.68, 3.55, 30.73], [-1.12, 8.2, 29.86], [-1.12, 3.09, 29.75], [-2.62, 9.9, 27.97], [-3.43, 4.34, 28.3], [-2.84, 1.66, 27.56], [-7.61, 7.3, 48.64], [-7.67, 4.5, 47.99], [-3.71, 6.89, 47.97], [-9.71, 6.01, 46.47], [-5.79, 8.38, 46.27], [-6.19, 5.39, 45.56], [-2.94, 7.33, 44.28], [-9.0, 6.44, 43.63], [-6.39, 8.0, 43.31], [-7.09, 4.86, 41.97], [-4.48, 6.42, 41.65], [-10.51, 5.54, 41.01], [-7.26, 7.49, 39.71], [-7.73, 4.47, 39.07], [-3.84, 6.81, 38.75], [-9.63, 6.06, 37.41], [-5.75, 8.39, 37.09], [-6.22, 5.37, 36.46], [-2.97, 7.32, 35.15], [-9.0, 6.44, 34.51], [-6.39, 8.0, 34.19], [-7.09, 4.86, 32.85], [-4.48, 6.42, 32.53], [-10.55, 5.52, 31.79], [-7.33, 7.53, 30.52], [-7.58, 4.46, 29.85], [-3.85, 6.92, 29.72], [-9.65, 5.98, 27.91], [-5.79, 8.41, 28.08], [-5.93, 5.63, 27.61]], "largest_force_eV_per_A": 0.036}, "notes_on_the_results": {"warnings": ["The slab of Sr₃Ti₂O₇ carries a field, by which its levels are put 0.19 eV lower at the interface than in its middle. The values are less sure for that.", "In r²SCAN's narrower gaps the two crystals' bands overlap, so charge that passes between them may make the offsets too small."]}, "run_times": ["structure search with the learned potential PET-MAD and D3 (258 atoms): 432 s on 16 vCPUs (AMD EPYC).", "r²SCAN+rVV10 potentials and edges of a bulk crystal in our DFT code, 2 runs (12 atoms): 7 to 9 s each on 16 vCPUs (AMD EPYC).", "HSE06 band edges of a bulk crystal in our DFT code, 2 runs (12 atoms): 14 to 19 s each on 16 vCPUs (AMD EPYC, Intel Xeon).", "r²SCAN+rVV10 relaxation of a slab in our DFT code, 3 runs (90 to 258 atoms): 167 to 1,199 s each on 16 vCPUs (AMD EPYC, Intel Xeon).", "r²SCAN+rVV10 single point of a slab in our DFT code (258 atoms): 306 s on 60 vCPUs (Intel Xeon).", "r²SCAN+rVV10 single point of a slab in our DFT code, 2 runs (90 to 168 atoms): 69 to 154 s each on 16 vCPUs (AMD EPYC, Intel Xeon)."]}